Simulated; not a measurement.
{"formula": "CaAcAl3O7", "space_group": "P2_1", "property": "band gap", "method": {"name": "HSE06, without phonons or spin–orbit coupling, but for the values that name the coupling", "program": "dft", "known_error": "In our tests on crystals other than halides to which it gave 4 to 6 eV, HSE06 missed 14 measured band gaps by 0.4 eV on average, nearly always too narrow, and 28 edges of absorption by as much, either way."}, "notes": ["The change that spin–orbit coupling makes to the gap is from HSE06 made self-consistent with it.", "Coordinates of k are in the reciprocal axes of the conventional cell."], "values": {"band_gap_eV": 5.71, "gap_type": "indirect", "valence_top_at": "zone-boundary point k = (0.5, 0, −0.5)", "conduction_bottom_at": "Γ", "least_direct_gap_eV": 5.8, "least_direct_gap_at": "Γ", "band_gap_with_spin_orbit_eV": 5.67, "least_direct_gap_with_spin_orbit_eV": 5.7}, "structure": {"cell": {"a": 5.225, "b": 7.884, "c": 7.857, "beta": 90.77}, "sites": [["Ca", "2a", 0.0192, 0, 0.4167], ["Al", "2a", 0.4602, 0.4755, 0.8783], ["Al", "2a", 0.4641, 0.1889, 0.5935], ["Al", "2a", 0.4984, 0.8309, 0.7563], ["Ac", "2a", 0.0028, 0.6675, 0.0987], ["O", "2a", 0.2039, 0.6846, 0.3966], ["O", "2a", 0.2085, 0.9653, 0.1136], ["O", "2a", 0.3068, 0.6719, 0.846], ["O", "2a", 0.3119, 0.408, 0.0711], ["O", "2a", 0.3157, 0.2289, 0.3964], ["O", "2a", 0.316, -0.0001, 0.6694], ["O", "2a", 0.3232, 0.3435, 0.7248]], "relaxed_in": "r²SCAN", "starting_structure": "a guess, made by putting other elements into another crystal's structure, and relaxing or resizing it with learned potentials"}, "ground_state": {"method": "r²SCAN", "program": "dft", "energy_above_hull_meV_per_atom": 3, "band_gap_eV": 4.75, "band_gap_with_spin_orbit_eV": 4.72, "magnetic_order": "none"}, "run_times": {"this_property": ["HSE06 single point with band energies (24 atoms, 16 k-points, bands at 4 k-points): 23 s on 16 vCPUs (AMD EPYC).", "HSE06 single point (24 atoms, 16 k-points): 33 s on 16 vCPUs (Intel Xeon).", "HSE06+SOC single point (24 atoms, 16 k-points): 5.7 min on 32 vCPUs (AMD EPYC).", "Together these used 3.3 vCPU-hours."]}}